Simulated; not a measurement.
{"film": "amorphous In–Ga–Zn oxide (In:Ga:Zn = 4:2:3)", "defect": "one added F", "series": "Added F atoms in amorphous In–Ga–Zn oxide (In:Ga:Zn = 4:2:3), from site to site", "method": "Plane-wave PAW DFT in our DFT code, at the one k-point (¼, ¼, ¼) and at the film's own fixed lattice. r²SCAN found the structures, with the middle of a smooth cutoff at 330 eV in the searches and then at 540 eV. HSE06, DD-PBE0 and HISS are single points at those structures, at 510 eV. DD-PBE0 has 1/ε∞ = 0.267 of exact exchange, by the film's calculated ε∞, and HISS is a double range-separated hybrid. An even number of electrons was relaxed without spin, and then tested for a lower magnetic state in r²SCAN, but not in the hybrids. \"HSE06, relaxed\" is no single point, but has each structure converged again in HSE06. At each charge DFT relaxed starting structures about the site. Where a first round of those gave a form of the wanted sort, with an even number of electrons, a learned potential proposed more. The lowest form of that sort was taken, which needn't be the lowest in the cell. Where hops were searched, it then settled, step by step, into any lower minimum that it reaches with its charge kept, either over less than 0.2 eV or, if that minimum is no hop away, by a way no higher than its lowest hop. The film wasn't annealed about it. Only the ion F⁻ was searched, between the film's atoms or in the place of an O that it pushes out. The first starts lay within about 3.5 Å of the chosen O, and were followed wherever they relaxed to. A hop moves the defect by over 1.5 Å, or changes which anions are bonded to each other. It keeps its charge all the way, and in r²SCAN has a barrier back of at least 0.15 eV. Ways on which the charge leaves for a band weren't aimed at, and don't count. A move of under 2.5 Å counts only if the ion both loses a metal and gains one. Changing places with an O was hardly searched. A hop may only cross the void that it's in, and leaving that can take several times as much, so the lowest doesn't show how mobile it is. A hop's barrier is r²SCAN's highest saddle over the start, with no zero-point energy or correction for images. Where it has several, those within 0.1 eV of that one were tested too, and some lower ones, as where its prefactor is large. Its rate adds the waiting time over any of them that lengthens the wait by a quarter or more in some method. An untested one may still be the slowest. A rate is along that one way, and counts no time in any minimum but the start. A hop's end may fall further. A single hop may be undone, so these aren't the activation energies of diffusion. Climbing-image nudged elastic bands (NEBs) ran towards the likeliest neighbouring minima. A saddle was sought at each hump, and any that converged was relaxed down both sides, until saddles, or NEBs with no hump, joined the two ends, or a few rounds had run. The lowest hops found are given, with each sort of end in turn. Rates are from harmonic transition-state theory with quantum modes and no thermal expansion, times Skodje and Truhlar's tunnelling factor for a parabolic barrier. A prefactor is one saddle's rate divided by exp(−barrier/kT), so it includes the zero-point energy, which the barrier leaves out. Every method's rate has r²SCAN's prefactor, in which any other mode within 15 cm⁻¹ of zero counts as 15. The modes are the whole cell's, at the lower cutoff. Structures and charges are r²SCAN's. A way that was still unjoined after a few rounds of NEBs was dropped, unless those put it under every joined hop, in which case more were run. In, Ga and Zn count as bonded to O, F or N within 2.65, 2.35 and 2.5 Å, and to Cl within 0.35 more. Two anions are bonded within 2.1 Å, or 2.3 with Cl. A metal's count of O leaves out an added O₂. Its bond to O is broken or made if it passes that length by 0.15 Å on both sides.", "film's_making": "The film is modelled by 6 cubic, periodic and stoichiometric cells of 168 atoms, with no surface and no hydrogen of their own. A learned potential cooled each from a melt, at 10 K/ps from 1,900 to 700 K, at no pressure. 2 more of this film's cells were dropped for beginning to crystallise. r²SCAN relaxed the cells to zero pressure, though a cube keeps a shear stress of about 1 GPa, and aged them: it put a vacancy (neutral, and +2) or a proton at each O, or a hydride beside each metal atom, relaxed, undid that and relaxed again, and kept any form that was over 0.04 eV lower with no O–O or metal–metal bond. A wider search can still find lower ones. A sputtered or ALD film isn't made so, and its structure may differ.", "known_errors": "At 14 sites of seven such defects in two compositions, r²SCAN's search was repeated with about twice the starts and paths. Two, of F and Cl in an O's place, found lower starts and hadn't ended. Of the others' 14 lowest barriers, eight stayed within 0.05 eV, and six fell, by 3 to 23%, so a lower hop is often missed. Converged again in cells four times as large, in r²SCAN at the lower cutoff, 13 barriers moved by 0.06 eV (root mean square; 4% of their mean), and one of them by about 20%. Another, which moves 26 atoms, didn't converge there. At the same structures, 94 r²SCAN barriers, none of them O₂'s, differed in VASP by 0.05 eV (root mean square; 4% of their mean), and the oxide ion's by 9%. Against the RPA at the same structures, 131 barriers of F, Cl, N₂ and the oxide ion differed by 8% in r²SCAN, 4% in HSE06, 5% in DD-PBE0 and 14% in HISS (root mean squares, over their mean of 1.3 eV). These defects' prefactors weren't tested, and nor was the harmonic approximation.", "lab_check": "We know of no measured barrier or rate that is surely this defect's, so these values are unchecked.", "cell": {"atoms": "In32 Ga16 Zn24 O96", "side_Å": 13.0, "film's_density_g/cm³": 6.04}, "site": "cell 3, site 123, an O that was chosen at random, apart from its cell's others", "charges": [{"charge": "−1", "start": {"it_is": "a fluoride ion", "its_anions": [{"atom": "F", "its_metals_(and_how_many_O_each_has)": "In at 2.09 Å (5 O), In at 2.09 Å (5 O)", "Bader_charge_e": -0.78}]}, "search": "21 relaxations at neighbouring places, 31 NEBs and 3 saddles, some of which may be the same", "hops": [{"hop": "F moves to another place", "its_move_Å": 3.79, "its_metals": {"kept": "none", "lost": "In2", "gained": "In2Ga"}, "saddles_on_the_way": 1, "film's_change": {"furthest_move": "F by 3.79 Å", "move_over_0.5_Å": "1 F", "bonds_broken": "1 In–O"}, "saddle": {"its_unstable_mode_moves_most": "F", "its_anions": [{"atom": "F", "its_metals_(and_how_many_O_each_has)": "Ga at 2.01 Å (4 O), Zn at 2.03 Å (4 O)", "Bader_charge_e": -0.82}], "atoms_within_3.5_Å_of_the_moving_F_xyz": "F 0.00 0.00 0.00; Ga -1.70 -1.06 0.17; Zn -0.10 0.58 -1.94; O -1.27 -0.58 1.98; O -1.89 -0.20 -1.57; O 1.76 0.07 -1.91; O 1.98 -0.79 1.60; Ga 0.43 -1.36 2.39; In 2.51 -1.17 -0.51; O -1.14 -2.84 0.20; O 0.72 2.56 -1.80; O 2.40 2.18 0.66; In -2.04 1.44 2.21", "imaginary_wavenumber_cm⁻¹": 126}, "end": {"it_is": "a fluoride ion", "its_anions": [{"atom": "F", "its_metals_(and_how_many_O_each_has)": "In at 2.20 Å (4 O), Ga at 2.20 Å (4 O), In at 2.26 Å (5 O)", "Bader_charge_e": -0.81}]}, "end_over_the_start_eV": {"r²SCAN": 1.23, "HSE06": 1.35, "DD-PBE0": 1.37, "HISS": 1.5, "HSE06, relaxed": 1.34}, "barrier_eV": {"r²SCAN": 2.25, "HSE06": 2.34, "DD-PBE0": 2.36, "HISS": 2.59, "HSE06, relaxed": 2.33}, "barrier's_range_across_methods": {"eV": 0.34, "percent_of_their_mean": 14}, "zero-point_change_eV": -0.03, "rates": {"100 °C": {"prefactor_THz": 6.2, "log10_of_the_rate_per_second": {"r²SCAN": -17.6, "HSE06": -18.8, "DD-PBE0": -19.1, "HISS": -22.1, "HSE06, relaxed": -18.7}, "range_in_decades": 4.6}, "250 °C": {"prefactor_THz": 5.4, "log10_of_the_rate_per_second": {"r²SCAN": -8.9, "HSE06": -9.8, "DD-PBE0": -10.0, "HISS": -12.2, "HSE06, relaxed": -9.7}, "range_in_decades": 3.3}, "400 °C": {"prefactor_THz": 5.1, "log10_of_the_rate_per_second": {"r²SCAN": -4.1, "HSE06": -4.8, "DD-PBE0": -5.0, "HISS": -6.7, "HSE06, relaxed": -4.8}, "range_in_decades": 2.5}}}, {"hop": "F moves to another place", "its_move_Å": 5.15, "its_metals": {"kept": "none", "lost": "In2", "gained": "Zn3"}, "saddles_on_the_way": 1, "film's_change": {"furthest_move": "F by 5.15 Å", "move_over_0.5_Å": "1 F, 2 O and 1 Zn", "bonds_broken": "1 Zn–O", "bonds_made": "1 Zn–O"}, "saddle": {"its_unstable_mode_moves_most": "F", "its_anions": [{"atom": "F", "its_metals_(and_how_many_O_each_has)": "Zn at 2.01 Å (4 O), Ga at 2.04 Å (4 O), In at 2.23 Å (4 O)", "Bader_charge_e": -0.8}], "atoms_within_3.5_Å_of_the_moving_F_xyz": "F 0.00 0.00 0.00; Zn -0.95 1.73 -0.36; Ga 1.57 0.47 1.22; In 0.66 -1.93 -0.89; O 1.93 -1.38 0.72; O 1.31 2.16 0.35; O -1.28 -2.31 -0.47; O -0.19 -0.86 -2.58; O -2.63 0.75 -0.40; O 0.42 0.97 2.57; In -2.38 -0.85 -1.70; O -0.66 2.03 -2.23; Zn -1.31 -2.62 1.54", "imaginary_wavenumber_cm⁻¹": 50}, "end": {"it_is": "a fluoride ion", "its_anions": [{"atom": "F", "its_metals_(and_how_many_O_each_has)": "Zn at 2.13 Å (4 O), Zn at 2.27 Å (4 O), Zn at 2.28 Å (4 O)", "Bader_charge_e": -0.82}]}, "end_over_the_start_eV": {"r²SCAN": 1.96, "HSE06": 2.09, "DD-PBE0": 2.12, "HISS": 2.37, "HSE06, relaxed": 2.08}, "barrier_eV": {"r²SCAN": 2.51, "HSE06": 2.65, "DD-PBE0": 2.68, "HISS": 2.96, "HSE06, relaxed": 2.65}, "barrier's_range_across_methods": {"eV": 0.45, "percent_of_their_mean": 17}, "zero-point_change_eV": -0.05, "rates": {"100 °C": {"prefactor_THz": 20.0, "log10_of_the_rate_per_second": {"r²SCAN": -20.5, "HSE06": -22.5, "DD-PBE0": -22.8, "HISS": -26.6, "HSE06, relaxed": -22.5}, "range_in_decades": 6.1}, "250 °C": {"prefactor_THz": 16.0, "log10_of_the_rate_per_second": {"r²SCAN": -10.9, "HSE06": -12.3, "DD-PBE0": -12.6, "HISS": -15.3, "HSE06, relaxed": -12.3}, "range_in_decades": 4.3}, "400 °C": {"prefactor_THz": 15.0, "log10_of_the_rate_per_second": {"r²SCAN": -5.6, "HSE06": -6.7, "DD-PBE0": -6.9, "HISS": -9.0, "HSE06, relaxed": -6.7}, "range_in_decades": 3.4}}}]}], "note_on_the_runs": "A run of rough relaxations has up to four, with the time of all and the steps of the longest.", "run_times": ["rough r²SCAN relaxations of a search, in our DFT code, 6 runs (169 atoms): 351 to 1,898 s each on 4 vCPUs (AMD EPYC, Intel Xeon).", "rough r²SCAN bands, with their saddles and descents, in our DFT code, 31 runs (169 atoms): 308 to 4,299 s each on 4 vCPUs (AMD EPYC, Intel Xeon).", "r²SCAN saddle search and single point, in our DFT code, 2 runs (169 atoms): 490 to 512 s each on 8 vCPUs (Intel Xeon).", "single points in HSE06, DD-PBE0, HISS, with the search for lower states, in our DFT code, 4 runs (169 atoms): 44 to 52 s each on one H100.", "HSE06 saddle search and single point, in our DFT code, 2 runs (169 atoms): 34 to 39 s each on one H100.", "r²SCAN relaxation and single point, in our DFT code, 2 runs (169 atoms): 369 to 475 s each on 8 vCPUs (Intel Xeon).", "HSE06 relaxation and single point, in our DFT code, 2 runs (169 atoms): 27 to 31 s each on one H100.", "the whole cell's rough r²SCAN force constants, by finite differences, in our DFT code, 3 runs (169 atoms): 202 to 229 s each on one H100."]}